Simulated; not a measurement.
{"material": "P-3m1 Ge₂Sb₂Te₅(0001) on P6₃/mmc MoS₂(0001)", "family": "junctions of semiconductors and insulators", "design": {"substrate": "MoS2", "film": "Ge2Sb2Te5", "fit": 1}, "method": "One abrupt interface between two stoichiometric slabs in vacuum, at 0 K, with the film strained to the substrate. Indices are on the axes of each space group's standard setting. Each crystal was relaxed beforehand in r²SCAN+rVV10 in VASP. The learned potential PET-MAD ranked its faces and endings, and with D3 chose the arrangement, and but for magnetic metals and some other magnets set the film's thinning and inner displacements and each slab's far face, which DFT holds as they are. r²SCAN+rVV10 in our DFT code (PAW, 480 eV, dipole correction) relaxed up to 6 Å on each side of the interface, and the same atoms of each slab alone, for up to three pairs of endings. The values are those of the pair with the highest work of separation less the cost of its two cuts, which is the potential's less what the bare slabs gain in DFT. Band edges are those of the unstrained bulk crystals in HSE06, plus any spin–orbit shift from r²SCAN in VASP, lined up by the atoms' potentials in each slab's middle, and followed to the interface along any field there.", "check_against_measurements": {"summary": "The valence offsets were compared with published measurements on 103 pairs, whatever face was measured, and the conduction offsets on 40, many of them derived from measured gaps. They were 0.91 and 0.93 eV off (root mean square). Half of the valence offsets were within 0.38 eV, but 19 missed by over 1 eV, and the worst by 3.9 eV. Sorted afterwards, those with a face that is said to be made neutral by a partly filled plane, or with a warning of a field, did no better than predicting no change, and those with a gap of over 6 eV were about 1.2 eV off. The work and the dipole are unchecked. About a fifth of the library was added after this comparison: most of its magnets, ordered alloys and semimetals, every crystal of over 24 atoms, and those with Pr, Nd or a noble gas.", "properties": {"valence offset": {"bar": "missed, with a mean error in a change of 0.92 eV, against a bar of 0.35 and 1.76 for predicting no change", "least_change_taken_as_resolved": "0.95 eV"}, "conduction offset": {"bar": "missed, with a mean error in a change of 0.70 eV, against a bar of 0.35 and 1.42 for predicting no change", "least_change_taken_as_resolved": "0.95 eV"}}}, "warnings": ["Spin–orbit coupling may close or invert Ge₂Sb₂Te₅'s gap, which these edges don't allow for, so they may be out by a few tenths of an eV.", "Ge₂Sb₂Te₅ is a small ordered cell, which stands for a crystal whose mixed atoms are usually disordered. Its gap and band edges may differ from a random one's by a few tenths of an eV.", "Nothing tests how far the two crystals would react in time, or whether this interface could be grown. Other faces, endings or oxygen contents can give very different values."], "substrate": {"formula": "MoS2", "space_group": "P6_3/mmc", "lattice_lengths_A": [3.175, 3.175, 12.402], "face": "(0001)", "cells_in_the_ending": 1, "outer_planes_before_relaxing": "S, Mo at 1.6 Å", "on_the_relaxed_bare_face": "each element's outermost atom lies at a depth of 0.0 Å for S and 1.6 Å for Mo", "hse06_gap_eV": 1.45, "r2scan_rvv10_gap_without_spin_orbit_coupling_eV": 1.01, "spin_orbit_coupling_included": true, "bare_ionisation_energy_eV": 5.73, "bare_electron_affinity_eV": 4.29}, "film": {"formula": "Ge2Sb2Te5", "space_group": "P-3m1", "lattice_lengths_A": [4.243, 4.243, 17.33], "face": "(0001)", "cells_in_the_ending": 1, "outer_planes_before_relaxing": "Te, Sb at 1.7 Å", "on_the_relaxed_bare_face": "each element's outermost atom lies at a depth of 0.0 Å for Te, 1.7 Å for Sb and 5.4 Å for Ge", "note": "The lattice lengths are the unstrained crystal's, and the bare levels the strained film's.", "hse06_gap_eV": 0.33, "r2scan_rvv10_gap_without_spin_orbit_coupling_eV": 0.37, "spin_orbit_coupling_included": true, "bare_ionisation_energy_eV": 4.62, "bare_electron_affinity_eV": 4.29}, "fit": "4 cells of Ge₂Sb₂Te₅(0001) on 7 of MoS₂(0001), with [1-210] along [5-4-10], in 61.1 Å² and 156 atoms; the film is strained by −1.0% and −1.0% in the plane and +1.1% along its normal", "values": {"valence_offset_eV": 0.94, "conduction_offset_eV": -0.17, "work_of_separation_J_per_m2": 0.29, "shortest_distance_across_A": 3.55, "interface_dipole_eV": -0.17, "alignment": "straddling (type I), with the lower conduction edge in Ge₂Sb₂Te₅ and the higher valence edge in Ge₂Sb₂Te₅"}, "standard_errors": {}, "definitions": {"valence_offset_eV": "The film's valence edge less the substrate's.", "conduction_offset_eV": "The film's conduction edge less the substrate's.", "work_of_separation_J_per_m2": "The energy to part the interface into two relaxed slabs, with the film still strained.", "shortest_distance_across_A": "The shortest distance between an atom of the substrate and one of the film.", "interface_dipole_eV": "How far joining raises the film's levels against the substrate's, from where a common vacuum level puts them."}, "search": ["the learned potential PET-MAD, with D3's dispersion, relaxed 32 placings, and has a work of separation of 0.32 J/m² for this one", "MoS₂ ends, before relaxing and in one cell of its face, in S, Mo at 1.6 Å", "Ge₂Sb₂Te₅ ends, before relaxing and in one cell of its face, in Te, Sb at 1.7 Å"], "other_endings": [], "bonding": "shortest distance across 3.55 Å (Te–S, the film's atom first); contacts within 1.17 times their covalent radii and 0.7 Å of both atoms' shortest: none", "structure": {"cell_A": [[-1.587, 8.248, 0.0], [-6.35, -5.499, 0.0], [0.0, 0.0, 71.68]], "symbols": "S Mo S S Mo S S Mo S S Mo S S Mo S S Mo S S Mo S S Mo S S Mo S S Mo S S Mo S S Mo S S Mo S S Mo S S Mo S S Mo S S Mo S S Mo S S Mo S S Mo S S Mo S S Mo S S Mo S S Mo S S Mo S S Mo S S Mo S S Mo S Te Sb Te Ge Te Ge Te Sb Te Te Sb Te Ge Te Ge Te Sb Te Te Sb Te Ge Te Ge Te Sb Te Te Sb Te Ge Te Ge Te Sb Te Te Sb Te Ge Te Ge Te Sb Te Te Sb Te Ge Te Ge Te Sb Te Te Sb Te Ge Te Ge Te Sb Te Te Sb Te Ge Te Ge Te Sb Te", "substrate_atoms": 84, "positions_from_the_learned_potential_A": [[-3.18, -1.83, 7.38], [-4.76, -0.92, 8.93], [-3.18, -1.83, 10.49], [-4.76, -0.92, 13.54], [-3.17, -1.83, 15.09], [-4.76, -0.92, 16.65], [-3.17, -1.83, 19.74], [-4.76, -0.92, 21.29], [-3.17, -1.83, 22.85], [-4.76, -0.91, 25.89], [-3.17, -1.84, 27.44], [-4.75, -0.92, 29.0], [-4.76, 0.92, 7.38], [-6.35, 1.83, 8.93], [-4.76, 0.92, 10.49], [-6.35, 1.83, 13.54], [-4.76, 0.92, 15.09], [-6.35, 1.83, 16.65], [-4.76, 0.92, 19.74], [-6.35, 1.83, 21.29], [-4.76, 0.92, 22.85], [-6.34, 1.83, 25.89], [-4.75, 0.92, 27.45], [-6.34, 1.84, 29.0], [-1.59, 0.92, 7.38], [-3.18, 1.83, 8.93], [-1.59, 0.92, 10.49], [-3.17, 1.83, 13.54], [-1.59, 0.92, 15.09], [-3.17, 1.83, 16.65], [-1.59, 0.92, 19.74], [-3.17, 1.83, 21.29], [-1.59, 0.92, 22.85], [-3.17, 1.83, 25.88], [-1.58, 0.92, 27.44], [-3.16, 1.84, 29.0], [-3.18, 3.67, 7.38], [-4.76, 4.58, 8.93], [-3.18, 3.67, 10.49], [-4.76, 4.58, 13.54], [-3.17, 3.67, 15.09], [-4.76, 4.58, 16.65], [-3.17, 3.67, 19.74], [-4.76, 4.58, 21.29], [-3.17, 3.67, 22.85], [-4.76, 4.58, 25.88], [-3.16, 3.66, 27.43], [-4.74, 4.58, 28.98], [-6.35, 3.67, 7.38], [-6.35, -3.67, 8.93], [-6.35, 3.67, 10.49], [-6.35, -3.67, 13.54], [-6.35, 3.67, 15.09], [-6.35, -3.67, 16.65], [-6.35, 3.67, 19.74], [-6.35, -3.67, 21.29], [-6.35, 3.67, 22.85], [-6.34, -3.66, 25.89], [-6.34, 3.66, 27.44], [-6.34, -3.66, 29.0], [-6.35, -1.83, 7.38], [-1.59, 4.58, 8.93], [-6.35, -1.83, 10.49], [-1.59, 4.58, 13.54], [-6.35, -1.83, 15.09], [-1.59, 4.58, 16.65], [-6.35, -1.83, 19.74], [-1.59, 4.58, 21.29], [-6.35, -1.83, 22.85], [-1.57, 4.58, 25.88], [-6.34, -1.83, 27.44], [-1.58, 4.59, 28.98], [-1.59, 6.42, 7.38], [-1.59, -0.92, 8.93], [-1.59, 6.42, 10.49], [-1.59, -0.92, 13.54], [-1.59, 6.42, 15.09], [-1.59, -0.92, 16.65], [-1.59, 6.42, 19.74], [-1.59, -0.92, 21.29], [-1.59, 6.42, 22.85], [-1.58, -0.92, 25.88], [-1.58, 6.42, 27.44], [-1.59, -0.92, 28.99], [-2.98, 5.52, 64.3], [-3.77, 3.23, 62.58], [-3.77, -3.19, 60.54], [-2.98, 5.51, 58.87], [-3.77, 3.22, 57.13], [-3.77, -3.19, 55.39], [-2.98, 5.51, 53.72], [-3.77, 3.22, 51.66], [-3.77, -3.19, 49.94], [-2.98, 5.51, 46.8], [-3.77, 3.22, 45.08], [-3.77, -3.19, 43.03], [-2.98, 5.51, 41.35], [-3.77, 3.22, 39.61], [-3.77, -3.19, 37.87], [-2.98, 5.52, 36.21], [-3.77, 3.23, 34.15], [-3.79, -3.17, 32.45], [-5.36, -1.36, 64.3], [-6.15, -3.64, 62.58], [-1.39, 3.68, 60.54], [-5.36, -1.36, 58.87], [-6.15, -3.65, 57.13], [-1.39, 3.68, 55.39], [-5.36, -1.36, 53.72], [-6.15, -3.65, 51.66], [-1.39, 3.68, 49.94], [-5.36, -1.36, 46.8], [-6.15, -3.65, 45.08], [-1.39, 3.68, 43.03], [-5.36, -1.36, 41.35], [-6.15, -3.65, 39.61], [-1.39, 3.68, 37.87], [-5.35, -1.35, 36.21], [-6.15, -3.65, 34.17], [-1.39, 3.66, 32.44], [-2.18, 1.39, 64.3], [-2.98, -0.9, 62.58], [-4.57, 0.93, 60.54], [-2.18, 1.39, 58.87], [-2.98, -0.9, 57.13], [-4.56, 0.93, 55.39], [-2.18, 1.39, 53.72], [-2.98, -0.9, 51.66], [-4.56, 0.93, 49.94], [-2.18, 1.39, 46.8], [-2.98, -0.9, 45.08], [-4.56, 0.93, 43.03], [-2.18, 1.39, 41.35], [-2.98, -0.9, 39.61], [-4.56, 0.93, 37.87], [-2.19, 1.39, 36.21], [-2.97, -0.9, 34.15], [-4.57, 0.93, 32.43], [-6.15, 2.77, 64.3], [-6.95, 0.48, 62.58], [-0.6, -0.44, 60.54], [-6.15, 2.76, 58.87], [-6.95, 0.47, 57.13], [-0.6, -0.44, 55.39], [-6.15, 2.76, 53.72], [-6.95, 0.47, 51.66], [-0.6, -0.44, 49.94], [-6.15, 2.76, 46.8], [-6.95, 0.47, 45.08], [-0.6, -0.44, 43.03], [-6.15, 2.76, 41.35], [-6.95, 0.47, 39.61], [-0.6, -0.44, 37.87], [-6.15, 2.76, 36.21], [-6.94, 0.47, 34.15], [-0.58, -0.43, 32.44]], "relaxed_positions_A": [[-3.18, -1.83, 7.38], [-4.76, -0.92, 8.93], [-3.18, -1.83, 10.49], [-4.76, -0.92, 13.54], [-3.17, -1.83, 15.09], [-4.76, -0.92, 16.65], [-3.17, -1.83, 19.74], [-4.76, -0.92, 21.29], [-3.17, -1.83, 22.85], [-4.76, -0.92, 25.91], [-3.17, -1.84, 27.45], [-4.75, -0.92, 29.02], [-4.76, 0.92, 7.38], [-6.35, 1.83, 8.93], [-4.76, 0.92, 10.49], [-6.35, 1.83, 13.54], [-4.76, 0.92, 15.09], [-6.35, 1.83, 16.65], [-4.76, 0.92, 19.74], [-6.35, 1.83, 21.29], [-4.76, 0.92, 22.85], [-6.34, 1.83, 25.91], [-4.75, 0.91, 27.47], [-6.34, 1.83, 29.02], [-1.59, 0.92, 7.38], [-3.18, 1.83, 8.93], [-1.59, 0.92, 10.49], [-3.17, 1.83, 13.54], [-1.59, 0.92, 15.09], [-3.17, 1.83, 16.65], [-1.59, 0.92, 19.74], [-3.17, 1.83, 21.29], [-1.59, 0.92, 22.85], [-3.17, 1.83, 25.91], [-1.58, 0.91, 27.46], [-3.16, 1.84, 29.02], [-3.18, 3.67, 7.38], [-4.76, 4.58, 8.93], [-3.18, 3.67, 10.49], [-4.76, 4.58, 13.54], [-3.17, 3.67, 15.09], [-4.76, 4.58, 16.65], [-3.17, 3.67, 19.74], [-4.76, 4.58, 21.29], [-3.17, 3.67, 22.85], [-4.76, 4.58, 25.9], [-3.16, 3.66, 27.45], [-4.75, 4.58, 29.0], [-6.35, 3.67, 7.38], [-6.35, -3.67, 8.93], [-6.35, 3.67, 10.49], [-6.35, -3.67, 13.54], [-6.35, 3.67, 15.09], [-6.35, -3.67, 16.65], [-6.35, 3.67, 19.74], [-6.35, -3.67, 21.29], [-6.35, 3.67, 22.85], [-6.34, -3.67, 25.91], [-6.34, 3.66, 27.46], [-6.34, -3.67, 29.02], [-6.35, -1.83, 7.38], [-1.59, 4.58, 8.93], [-6.35, -1.83, 10.49], [-1.59, 4.58, 13.54], [-6.35, -1.83, 15.09], [-1.59, 4.58, 16.65], [-6.35, -1.83, 19.74], [-1.59, 4.58, 21.29], [-6.35, -1.83, 22.85], [-1.58, 4.58, 25.9], [-6.34, -1.83, 27.46], [-1.58, 4.59, 29.0], [-1.59, 6.42, 7.38], [-1.59, -0.92, 8.93], [-1.59, 6.42, 10.49], [-1.59, -0.92, 13.54], [-1.59, 6.42, 15.09], [-1.59, -0.92, 16.65], [-1.59, 6.42, 19.74], [-1.59, -0.92, 21.29], [-1.59, 6.42, 22.85], [-1.58, -0.91, 25.9], [-1.58, 6.42, 27.46], [-1.59, -0.92, 29.01], [-2.97, 5.54, 64.33], [-3.76, 3.25, 62.6], [-3.77, -3.17, 60.57], [-2.97, 5.53, 58.89], [-3.76, 3.24, 57.16], [-3.76, -3.17, 55.42], [-2.97, 5.53, 53.74], [-3.76, 3.24, 51.69], [-3.76, -3.17, 49.97], [-2.97, 5.53, 46.82], [-3.76, 3.24, 45.1], [-3.76, -3.17, 43.05], [-2.97, 5.53, 41.37], [-3.76, 3.24, 39.64], [-3.76, -3.17, 37.9], [-2.98, 5.51, 36.2], [-3.76, 3.24, 34.17], [-3.8, -3.19, 32.46], [-5.35, -1.34, 64.33], [-6.15, -3.62, 62.6], [-1.39, 3.7, 60.57], [-5.35, -1.34, 58.89], [-6.15, -3.63, 57.16], [-1.38, 3.7, 55.42], [-5.35, -1.34, 53.74], [-6.15, -3.63, 51.69], [-1.38, 3.7, 49.97], [-5.35, -1.34, 46.82], [-6.15, -3.63, 45.1], [-1.38, 3.7, 43.05], [-5.35, -1.34, 41.37], [-6.15, -3.63, 39.64], [-1.38, 3.7, 37.9], [-5.36, -1.37, 36.21], [-6.14, -3.63, 34.2], [-1.39, 3.64, 32.46], [-2.18, 1.41, 64.33], [-2.97, -0.88, 62.6], [-4.56, 0.95, 60.57], [-2.18, 1.41, 58.89], [-2.97, -0.88, 57.16], [-4.56, 0.95, 55.42], [-2.18, 1.41, 53.74], [-2.97, -0.88, 51.69], [-4.56, 0.95, 49.97], [-2.18, 1.41, 46.82], [-2.97, -0.88, 45.1], [-4.56, 0.95, 43.05], [-2.18, 1.41, 41.37], [-2.97, -0.88, 39.64], [-4.56, 0.95, 37.9], [-2.19, 1.39, 36.21], [-2.97, -0.87, 34.17], [-4.58, 0.92, 32.44], [-6.15, 2.79, 64.33], [-6.94, 0.5, 62.6], [-0.59, -0.42, 60.57], [-6.15, 2.78, 58.89], [-6.94, 0.49, 57.16], [-0.59, -0.42, 55.42], [-6.15, 2.78, 53.74], [-6.94, 0.49, 51.69], [-0.59, -0.42, 49.97], [-6.15, 2.78, 46.82], [-6.94, 0.49, 45.1], [-0.59, -0.42, 43.05], [-6.15, 2.78, 41.37], [-6.94, 0.49, 39.64], [-0.59, -0.42, 37.9], [-6.15, 2.75, 36.21], [-6.93, 0.5, 34.17], [-0.58, -0.45, 32.45]], "largest_force_eV_per_A": 0.035}, "run_times": ["structure search with the learned potential PET-MAD and D3 (156 atoms): 156 s on 16 vCPUs (AMD EPYC).", "r²SCAN+rVV10 potentials and edges of a bulk crystal in our DFT code, 2 runs (6 to 9 atoms): 5 to 9 s each on 16 vCPUs (AMD EPYC, Intel Xeon).", "HSE06 band edges of a bulk crystal in our DFT code, 2 runs (6 to 9 atoms): 6 to 17 s each on 16 vCPUs (AMD EPYC).", "r²SCAN+rVV10 relaxation of a slab in our DFT code, 3 runs (72 to 156 atoms): 38 to 248 s each on 16 vCPUs (AMD EPYC).", "r²SCAN+rVV10 single point of a slab in our DFT code (156 atoms): 230 s on 60 vCPUs (AMD EPYC).", "r²SCAN+rVV10 single point of a slab in our DFT code, 2 runs (72 to 84 atoms): 67 to 98 s each on 16 vCPUs (AMD EPYC, Intel Xeon)."]}